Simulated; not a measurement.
{"subject": "Diffusion of the Ru interstitial along the Σ9 (221)[1-10] symmetric tilt boundary of RuAl (CsCl type)", "series": ["Interstitials diffusing along the Σ9 (221)[1-10] symmetric tilt boundary of RuAl (CsCl type), in which the moving element changes", "Diffusion of the Ru interstitial along grain boundaries of RuAl (CsCl type), in which the boundary changes"], "method": "Plane-wave PAW r²SCAN, at a cutoff of 450 eV, with no spin–orbit coupling, zero-point energy, tunnelling or entropy. The periodic cell has 144 sites and one defect, 8.9 Å from its images. Its size is fixed, as are the atoms at its second boundary, 12.2 Å away. The perfect crystal's cell has 128 sites, and meshes that are about as dense. A learned potential proposed the defect's forms and the hops between them, some of several atoms at once, within about 4.5 Å of the boundary. An optimiser of ours then relaxed on r²SCAN's forces the forms that might be lowest, and the forms and saddles of the lowest routes, aiming at 0.03 eV/Å, on 5 k-points and with a Gaussian smearing of 0.25 eV. Those runs had no spin. Each relaxed hop was traced from end to end, in steps that move no atom by more than about 1 Å, so a short one may have no points but its ends and its top. No frequencies were calculated. Each energy is a single point on 30 k-points, with a search for lower electronic states, extrapolated from a smearing of 0.15 eV. There the program solves a few k-points and interpolates to the rest, and the search's trials take a coarser mesh. The other methods are such single points on r²SCAN's deciding structures, on 30 k-points, scaled to their own volume of RuAl: PBEsol (360 eV, lengths × 0.9975) and RPBE (360 eV, lengths × 1.0131). Lengths, charges and moments are r²SCAN's. A route is a chain of hops that carries the defect on without end, at least partly along the named direction, and its migration barrier is its highest point over that defect's lowest form. Forms with Ru on the other element's site, beside an extra atom of that, were sought too, and a barrier counts from one if it's lowest. Hops to them weren't sought systematically, though any that turned up count, and that atom wasn't followed away. The clean boundary has the crystal's composition, and a strongly bound defect may mean that a real one doesn't. Each migration barrier counts from the lowest state in its own cell, so where the boundary binds the mover it can have a higher one than the crystal and still carry more.", "known_errors": "In random cases without a gap, a second search, twice as hard and on another potential, changed the easiest direction's value by 0.03 eV on average (2% of the mean value), and by over 0.1 eV in 4 of 32, and the other direction's by 0.02 eV on average (1% of the mean value), and by over 0.1 eV in 3 of 32. In tests, mostly of metals' grain boundaries, a new search in a cell of about twice the area changed the easiest direction's value by 0.15 eV on average (8% of the mean value), and by over 0.1 eV in 7 of 12, and the other direction's by 0.13 eV on average (6% of the mean value), and by over 0.1 eV in 3 of 11. One ordered boundary or interface at 0 K isn't a real one, which is more disordered and has many routes.", "lab_check": "Too few measurements could be compared to pass or fail our migration barriers in conducting compounds. The mean error of r²SCAN was 1.56 eV for 3 loosely measured activation energies of guests in films of TiN (205% of their size, with all of ours too high). Such measurements disagree widely, and a film may have open gaps between its grains.", "clean_boundary": {"method": "r²SCAN", "crystal": "CsCl type", "sigma": 9, "disorientation_deg": 38.94, "energy_J_m2": 1.582, "excess_volume_A": 0.28, "work_of_separation_J_m2": 3.98, "roomiest_hole_radius_A": 2.03, "roomiest_hole_radius_in_the_bulk_A": 1.67, "repeat_in_coincidence_cells": 1, "found_by": "A search of 1,009 trials on interatomic potentials, ranked by the learned PET-MAD, varied the grains' slide, the boundary's number of atoms and its repeat, at the crystal's composition. r²SCAN relaxed the lowest candidates, and this is the lowest of those that ended soundly, or the simplest that ties with it. Another form lies within 3% of its energy."}, "doubts": ["Some of these results are doubtful; see the notes after them."], "in_the_perfect_crystal": [{"defect": "the Ru interstitial", "searched": {"PET-MAD": {"starts": 88, "forms": 2, "paths": 24}, "r²SCAN": {"forms": 2, "paths": 1}}, "forms": [{"form": "A", "atoms_between_sites": ["Ru", "Ru"], "Ru_atom_farthest_off_a_site": {"neighbours_A": {"Ru": [2.31, 2.36], "Al": [2.44, 2.44, 2.44, 2.44]}, "next_atom_beyond_those_A": 3.05, "Voronoi_volume_A3": 13.1, "from_the_nearest_Ru_site_A": 1.16, "Bader_charge_e": -1.37}, "host_atoms_well_off_their_sites": 2, "over_the_lowest_form_eV": {"r²SCAN": 0.0}}], "main_hops": [{"hop": 1, "between_forms": ["A", "A"], "atoms_that_move_A": [["Ru", 1.3], ["Ru", 1.3], ["Ru", 1.16], ["Ru", 1.16], ["Ru", 1.06]], "Ru_at_the_top": {"neighbours_A": {"Ru": [2.34, 2.37], "Al": [2.47, 2.47, 2.47, 2.47]}, "next_atom_beyond_those_A": 3.0, "Voronoi_volume_A3": 13.3, "Bader_charge_e": -1.35}, "top_over_its_two_ends_eV": {"r²SCAN": [0.07, 0.07]}, "top_over_the_lowest_form_eV": {"r²SCAN": 0.07}}], "lowest_route_in_any_direction": {"hops_in_a_repeat": 1, "repeat_A": 5.97, "highest_hop": 1, "migration_barrier_eV": {"r²SCAN": 0.07, "PBEsol": 0.07, "RPBE": 0.06}}}], "at_the_boundary": [{"defect": "the Ru interstitial", "searched": {"PET-MAD": {"starts": 213, "forms": 10, "paths": 104}, "r²SCAN": {"forms": 8, "paths": 4}}, "forms": [{"form": "A", "atoms_between_sites": ["Al", "Ru"], "Ru_atom_farthest_off_a_site": {"height_A": 0.99, "neighbours_A": {"Al": [2.28, 2.67], "Ru": [2.37, 2.48, 2.48, 2.63, 2.81, 2.81]}, "next_atom_beyond_those_A": 2.94, "Voronoi_volume_A3": 13.6, "from_the_nearest_Ru_site_A": 1.98, "Bader_charge_e": -0.76}, "host_atoms_well_off_their_sites": 2, "over_the_lowest_form_eV": {"r²SCAN": 0.0}}, {"form": "B", "antisites": ["Ru on Al"], "atoms_between_sites": ["Al", "Al"], "Ru_atom_farthest_off_a_site": {"height_A": 0.27, "neighbours_A": {"Ru": [2.59, 2.61, 2.62, 2.68, 2.74, 2.76, 2.8, 2.92], "Al": [2.97, 3.07]}, "next_atom_beyond_those_A": 3.26, "Voronoi_volume_A3": 16.0, "from_the_nearest_Ru_site_A": 2.54, "moment_muB": 0.62}, "host_atoms_well_off_their_sites": 3, "over_the_lowest_form_eV": {"r²SCAN": 0.02}}, {"form": "C", "antisites": ["Ru on Al"], "atoms_between_sites": ["Al", "Al"], "Ru_atom_farthest_off_a_site": {"height_A": 1.59, "neighbours_A": {"Ru": [2.61, 2.61, 2.62, 2.67, 2.72, 2.72, 2.72], "Al": [2.72, 2.72, 2.76, 2.97, 3.06, 3.07, 3.33]}, "next_atom_beyond_those_A": 3.83, "Voronoi_volume_A3": 14.7, "from_the_nearest_Ru_site_A": 2.43, "moment_muB": 1.23}, "host_atoms_well_off_their_sites": 3, "over_the_lowest_form_eV": {"r²SCAN": 0.02}}, {"form": "D", "antisites": ["Ru on Al"], "atoms_between_sites": ["Al", "Al"], "Ru_atom_farthest_off_a_site": {"height_A": 0.0, "neighbours_A": {"Ru": [2.41, 2.41, 2.44, 2.44, 2.54, 2.7], "Al": [2.76, 2.76, 2.82, 2.82, 2.98]}, "next_atom_beyond_those_A": 3.95, "Voronoi_volume_A3": 13.1, "from_the_nearest_Ru_site_A": 2.34}, "host_atoms_well_off_their_sites": 3, "over_the_lowest_form_eV": {"r²SCAN": 0.07}}, {"form": "E", "antisites": ["Ru on Al"], "atoms_between_sites": ["Al", "Al"], "Ru_atom_farthest_off_a_site": {"height_A": 1.55, "neighbours_A": {"Ru": [2.49, 2.53, 2.59, 2.68, 2.69, 2.75, 2.85], "Al": [2.7, 2.72, 3.05, 3.05, 3.08, 3.12, 3.24]}, "next_atom_beyond_those_A": 3.74, "Voronoi_volume_A3": 14.5, "from_the_nearest_Ru_site_A": 2.38, "moment_muB": 1.18}, "host_atoms_well_off_their_sites": 3, "over_the_lowest_form_eV": {"r²SCAN": 0.15}}, {"form": "F", "atoms_between_sites": ["Al", "Al", "Ru", "Ru"], "Ru_atom_farthest_off_a_site": {"height_A": 1.13, "neighbours_A": {"Ru": [2.35, 2.4, 2.75, 2.75, 2.92], "Al": [2.41, 2.53, 2.57, 2.93]}, "next_atom_beyond_those_A": 3.01, "Voronoi_volume_A3": 14.1, "from_the_nearest_Ru_site_A": 1.3, "Bader_charge_e": -1.04}, "host_atoms_well_off_their_sites": 2, "over_the_lowest_form_eV": {"r²SCAN": 0.39}}, {"form": "G", "atoms_between_sites": ["Al", "Ru"], "Ru_atom_farthest_off_a_site": {"height_A": 0.37, "neighbours_A": {"Al": [2.25, 2.36, 2.49, 2.7, 2.7], "Ru": [2.52, 2.52, 2.76, 2.77, 2.77]}, "next_atom_beyond_those_A": 3.11, "Voronoi_volume_A3": 12.8, "from_the_nearest_Ru_site_A": 2.33, "Bader_charge_e": -1.56}, "host_atoms_well_off_their_sites": 1, "over_the_lowest_form_eV": {"r²SCAN": 0.58}}, {"form": "H", "atoms_between_sites": ["Al", "Al", "Ru", "Ru"], "Ru_atom_farthest_off_a_site": {"height_A": 1.47, "neighbours_A": {"Ru": [2.39, 2.4, 2.69, 2.69, 2.69, 2.73], "Al": [2.44, 2.59, 2.6, 2.62]}, "next_atom_beyond_those_A": 3.29, "Voronoi_volume_A3": 13.2, "from_the_nearest_Ru_site_A": 1.52, "Bader_charge_e": -1.06}, "host_atoms_well_off_their_sites": 3, "over_the_lowest_form_eV": {"r²SCAN": 1.32}}], "main_hops": [{"hop": 1, "between_forms": ["A", "F"], "atoms_that_move_A": [["Ru", 1.21], ["Ru", 1.02]], "Ru_at_the_top": {"height_A": 1.13, "neighbours_A": {"Ru": [2.35, 2.4, 2.75, 2.75, 2.94], "Al": [2.41, 2.53, 2.57, 2.92]}, "next_atom_beyond_those_A": 3.03, "Voronoi_volume_A3": 14.1, "Bader_charge_e": -1.05}, "top": "Its higher end, as no barrier was found between the two.", "top_over_its_two_ends_eV": {"r²SCAN": [0.39, 0.0]}, "top_over_the_lowest_form_eV": {"r²SCAN": 0.39}}, {"hop": 2, "between_forms": ["G", "A"], "atoms_that_move_A": [["Ru", 1.51]], "Ru_at_the_top": {"height_A": 0.55, "neighbours_A": {"Al": [2.26, 2.36, 2.75], "Ru": [2.48, 2.48, 2.59, 2.79, 2.79]}, "next_atom_beyond_those_A": 3.07, "Voronoi_volume_A3": 14.0, "Bader_charge_e": -1.05}, "top_over_its_two_ends_eV": {"r²SCAN": [0.19, 0.77]}, "top_over_the_lowest_form_eV": {"r²SCAN": 0.77}}, {"hop": 3, "between_forms": ["G", "A"], "atoms_that_move_A": [["Ru", 3.3], ["Ru", 2.98], ["Al", 1.03]], "Ru_at_the_top": {"height_A": 0.01, "neighbours_A": {"Al": [2.28, 2.3, 2.42, 2.43], "Ru": [2.38]}, "next_atom_beyond_those_A": 3.0, "Voronoi_volume_A3": 14.1, "Bader_charge_e": -1.57}, "top_over_its_two_ends_eV": {"r²SCAN": [2.29, 2.87]}, "top_over_the_lowest_form_eV": {"r²SCAN": 2.87}}], "lowest_route_along_[1-10]": {"hops_in_a_repeat": 2, "repeat_A": {"[1-10]": 4.22, "[11-4]": 0.0}, "highest_hop": 1, "migration_barrier_eV": {"r²SCAN": 0.39, "PBEsol": 0.39, "RPBE": 0.29}}, "lowest_route_along_[11-4]": {"hops_in_a_repeat": 2, "repeat_A": {"[1-10]": 2.11, "[11-4]": 6.33}, "highest_hop": 3, "migration_barrier_eV": {"r²SCAN": 2.87, "PBEsol": 2.99, "RPBE": 2.63}}}], "result": {"in the perfect crystal": {"migration_barrier_eV": {"r²SCAN": 0.07, "PBEsol": 0.07, "RPBE": 0.06}}, "along [1-10]": {"migration_barrier_eV": {"r²SCAN": 0.39, "PBEsol": 0.39, "RPBE": 0.29}}, "along [11-4]": {"migration_barrier_eV": {"r²SCAN": 2.87, "PBEsol": 2.99, "RPBE": 2.63}}, "segregation_energy_eV_negative_if_bound": {"r²SCAN": -4.04, "PBEsol": -4.35, "RPBE": -3.88}, "easiest_top_over_the_lowest_state_in_the_perfect_crystal_eV": {"r²SCAN": -3.64, "PBEsol": -3.96, "RPBE": -3.59}, "easiest_direction_less_the_perfect_crystal_eV": {"r²SCAN": 0.32, "PBEsol": 0.32, "RPBE": 0.23}, "agreement": "The methods agree on the sign. In r²SCAN, PBEsol and RPBE the migration barrier is higher along the boundary. They span 0.09 eV, or 28% of the largest.", "with_the_segregation_energy_counted": {"about": "That difference plus the segregation energy is the change in the activation energy of the flux that this defect carries, while it's dilute and in equilibrium with the perfect crystal. A strongly bound one soon fills its sites, and then gains less. Another defect may carry more.", "easiest_direction_less_the_perfect_crystal_eV": {"r²SCAN": -3.72, "PBEsol": -4.03, "RPBE": -3.66}, "agreement": "The methods agree on the sign. In r²SCAN, PBEsol and RPBE that flux has a lower activation energy along the boundary. They span 0.37 eV, or 9% of the largest."}, "log10_rates": {"about": "The common logarithm of (kT/h) exp(−E/kT), per second, with that migration barrier as E. The prefactor is assumed, and entropies and correlation are left out, so it may be off by a few powers of ten. It's for a defect that is already there.", "at_100_C": {"easiest direction": {"r²SCAN": 7.6, "PBEsol": 7.6, "RPBE": 9.0, "spread": 1.4}, "perfect crystal": {"r²SCAN": 11.9, "PBEsol": 11.9, "RPBE": 12.1, "spread": 0.2}}, "at_400_C": {"easiest direction": {"r²SCAN": 10.2, "PBEsol": 10.2, "RPBE": 11.0, "spread": 0.8}, "perfect crystal": {"r²SCAN": 12.6, "PBEsol": 12.6, "RPBE": 12.7, "spread": 0.1}}}}, "structures": {"of": "the Ru interstitial, at the boundary, relaxed in r²SCAN", "cell_A": [[6.328, 6.328, 0.0], [-6.328, 6.328, 0.0], [0.0, 0.0, 24.4298]], "boundary_at_z_A": 12.21, "symbols": "Al Al Al Al Al Al Al Al Al Al Al Al Ru Ru Ru Ru Ru Ru Ru Ru Ru Al Al Al Al Al Al Al Al Al Al Al Al Al Al Al Al Al Al Al Al Al Al Al Al Al Al Al Al Al Al Al Al Al Al Al Al Al Al Al Al Al Al Al Al Al Al Al Al Al Al Al Al Al Al Al Al Al Al Al Al Ru Ru Ru Ru Ru Ru Ru Ru Ru Ru Ru Ru Ru Ru Ru Ru Ru Ru Ru Ru Ru Ru Ru Ru Ru Ru Ru Ru Ru Ru Ru Ru Ru Ru Ru Ru Ru Ru Ru Ru Ru Ru Ru Ru Ru Ru Ru Ru Ru Ru Ru Ru Ru Ru Ru Ru Ru Ru Ru Ru Ru Ru Ru Ru", "lowest_form_A": [[2.11, 9.14, 0.0], [2.11, 12.05, 0.0], [-0.0, 12.6, 1.67], [-0.0, 12.6, 22.76], [4.22, 2.82, 0.0], [4.22, 5.72, 0.0], [2.11, 6.27, 1.67], [2.11, 6.27, 22.76], [6.33, 9.14, 0.0], [6.33, 12.05, 0.0], [4.22, 12.6, 1.67], [4.22, 12.6, 22.76], [-0.0, 10.54, 0.0], [-0.0, 7.88, 1.26], [-0.0, 7.88, 23.16], [2.11, 4.21, 0.0], [2.11, 1.55, 1.26], [2.11, 1.55, 23.16], [4.22, 10.54, 0.0], [4.22, 7.88, 1.26], [4.22, 7.88, 23.16], [0.0, 9.95, 2.63], [-0.0, 6.99, 3.67], [2.11, 10.49, 4.61], [2.11, 7.74, 5.52], [0.01, 11.18, 6.63], [0.0, 8.44, 7.55], [2.11, 11.87, 8.43], [2.11, 9.0, 9.54], [2.11, 6.3, 10.49], [-0.0, 9.84, 12.07], [0.01, 6.94, 12.22], [2.11, 6.4, 13.96], [2.11, 9.05, 14.87], [2.11, 11.97, 15.91], [-0.01, 8.47, 16.89], [-0.0, 11.22, 17.8], [2.11, 7.78, 18.91], [2.11, 10.52, 19.81], [-0.01, 7.02, 20.77], [-0.0, 9.96, 21.79], [2.11, 3.62, 2.61], [2.11, 0.66, 3.65], [4.22, 4.18, 4.61], [4.22, 1.43, 5.52], [2.11, 4.89, 6.49], [2.11, 2.08, 7.46], [4.25, 5.61, 8.55], [4.23, 2.72, 9.49], [4.26, 0.02, 10.53], [2.11, 3.29, 10.99], [2.11, 0.6, 12.17], [4.15, 0.11, 13.92], [4.22, 2.73, 14.92], [4.24, 5.71, 15.96], [2.11, 2.1, 16.94], [2.11, 4.96, 17.96], [4.21, 1.46, 18.9], [4.22, 4.21, 19.82], [2.11, 0.68, 20.77], [2.11, 3.63, 21.81], [4.22, 9.95, 2.63], [4.22, 6.99, 3.67], [6.32, 10.51, 4.61], [6.33, 7.75, 5.52], [4.21, 11.18, 6.63], [4.22, 8.44, 7.55], [6.3, 11.94, 8.55], [6.32, 9.05, 9.49], [6.28, 6.34, 10.53], [4.22, 9.84, 12.07], [4.21, 6.95, 12.22], [6.39, 6.44, 13.92], [6.33, 9.06, 14.92], [6.3, 12.04, 15.96], [4.22, 8.47, 16.89], [4.22, 11.22, 17.8], [6.34, 7.79, 18.9], [6.33, 10.54, 19.82], [4.23, 7.02, 20.77], [4.22, 9.96, 21.79], [2.11, 11.22, 2.17], [2.11, 8.44, 2.92], [0.0, 11.95, 4.14], [0.01, 9.12, 5.06], [-0.01, 6.31, 6.09], [2.11, 9.79, 7.07], [2.11, 6.98, 8.02], [0.01, 10.51, 9.23], [-0.0, 7.74, 10.02], [2.11, 11.1, 10.91], [2.11, 8.45, 12.22], [2.11, 11.12, 13.47], [-0.02, 7.77, 14.41], [-0.02, 10.56, 15.19], [2.11, 7.04, 16.41], [2.11, 9.85, 17.33], [-0.02, 6.36, 18.37], [-0.0, 9.16, 19.36], [0.0, 11.97, 20.28], [2.11, 8.46, 21.51], [2.11, 11.24, 22.25], [4.22, 4.9, 2.17], [4.23, 2.11, 2.92], [2.11, 5.63, 4.1], [2.11, 2.79, 5.02], [2.11, -0.03, 6.05], [4.23, 3.49, 7.06], [4.22, 0.67, 8.02], [2.11, 4.22, 8.88], [2.11, 1.24, 9.88], [4.17, 4.76, 11.0], [4.15, 2.16, 12.22], [4.35, 4.83, 13.56], [2.11, 3.84, 13.21], [2.11, 4.26, 15.54], [4.2, 0.71, 16.4], [4.2, 3.54, 17.35], [2.11, -0.01, 18.36], [2.11, 2.82, 19.39], [2.11, 5.66, 20.33], [4.22, 2.12, 21.51], [4.22, 4.91, 22.26], [6.33, 11.22, 2.17], [6.32, 8.44, 2.92], [4.22, 11.95, 4.14], [4.21, 9.12, 5.06], [4.23, 6.31, 6.09], [6.32, 9.82, 7.06], [6.32, 7.0, 8.02], [4.2, 10.51, 9.23], [4.22, 7.74, 10.02], [6.38, 11.09, 11.0], [6.4, 8.49, 12.22], [6.19, 11.16, 13.56], [4.23, 7.77, 14.41], [4.24, 10.56, 15.19], [6.35, 7.04, 16.4], [6.34, 9.87, 17.35], [4.24, 6.36, 18.37], [4.22, 9.16, 19.36], [4.22, 11.97, 20.28], [6.33, 8.45, 21.51], [6.32, 11.24, 22.26], [-4.22, 7.81, 14.39]], "top_of_the_easiest_route_A": [[2.11, 9.14, 0.0], [2.11, 12.05, 0.0], [0.0, 12.6, 1.67], [0.0, 12.6, 22.76], [4.22, 2.82, 0.0], [4.22, 5.72, 0.0], [2.11, 6.27, 1.67], [2.11, 6.27, 22.76], [6.33, 9.14, 0.0], [6.33, 12.05, 0.0], [4.22, 12.6, 1.67], [4.22, 12.6, 22.76], [0.0, 10.54, 0.0], [0.0, 7.88, 1.26], [0.0, 7.88, 23.16], [2.11, 4.21, 0.0], [2.11, 1.55, 1.26], [2.11, 1.55, 23.16], [4.22, 10.54, 0.0], [4.22, 7.88, 1.26], [4.22, 7.88, 23.16], [0.0, 9.94, 2.62], [-0.0, 6.98, 3.65], [2.11, 10.48, 4.6], [2.11, 7.72, 5.51], [0.0, 11.17, 6.56], [0.0, 8.39, 7.5], [2.11, 11.88, 8.45], [2.12, 8.96, 9.51], [2.12, 6.23, 10.51], [0.13, 9.66, 11.39], [0.01, 6.93, 12.18], [1.99, 6.51, 13.97], [2.13, 9.11, 14.86], [2.18, 12.07, 15.86], [-0.0, 8.47, 16.92], [-0.0, 11.31, 17.95], [2.1, 7.8, 18.9], [2.11, 10.55, 19.81], [-0.01, 7.02, 20.76], [0.0, 9.96, 21.81], [2.11, 3.61, 2.62], [2.11, 0.65, 3.65], [4.22, 4.16, 4.61], [4.22, 1.41, 5.51], [2.1, 4.84, 6.56], [2.1, 2.07, 7.5], [4.22, 5.57, 8.51], [4.22, 2.68, 9.47], [4.22, 0.04, 10.48], [1.98, 3.33, 11.38], [2.1, 0.6, 12.18], [4.22, 0.04, 13.89], [4.22, 2.82, 15.08], [4.22, 5.67, 15.88], [2.11, 2.13, 16.92], [2.11, 4.98, 17.95], [4.22, 1.47, 18.9], [4.22, 4.25, 19.84], [2.12, 0.7, 20.76], [2.11, 3.64, 21.81], [4.22, 9.94, 2.63], [4.22, 6.98, 3.66], [6.32, 10.48, 4.6], [6.33, 7.72, 5.51], [4.22, 11.15, 6.62], [4.22, 8.4, 7.56], [6.32, 11.88, 8.46], [6.32, 8.96, 9.51], [6.32, 6.23, 10.5], [4.22, 9.85, 12.56], [4.22, 6.71, 12.28], [6.45, 6.51, 13.96], [6.31, 9.11, 14.86], [6.26, 12.07, 15.86], [4.22, 8.5, 16.87], [4.22, 11.26, 17.8], [6.34, 7.8, 18.9], [6.33, 10.55, 19.81], [4.22, 7.04, 20.76], [4.22, 9.96, 21.8], [2.11, 11.21, 2.17], [2.11, 8.43, 2.92], [-0.0, 11.94, 4.12], [0.01, 9.1, 5.04], [-0.01, 6.28, 6.05], [2.12, 9.77, 7.05], [2.12, 6.95, 8.0], [0.03, 10.48, 9.03], [0.02, 7.63, 9.94], [2.21, 11.08, 10.89], [2.16, 8.4, 12.17], [2.03, 11.14, 13.42], [-0.07, 7.96, 14.33], [0.1, 10.64, 15.51], [2.1, 7.06, 16.39], [2.11, 9.88, 17.34], [-0.01, 6.36, 18.34], [-0.01, 9.17, 19.39], [0.0, 12.0, 20.33], [2.11, 8.46, 21.51], [2.11, 11.24, 22.25], [4.22, 4.89, 2.17], [4.22, 2.1, 2.92], [2.11, 5.61, 4.12], [2.1, 2.77, 5.04], [2.12, -0.05, 6.05], [4.22, 3.46, 7.05], [4.22, 0.63, 7.99], [2.08, 4.15, 9.03], [2.09, 1.3, 9.94], [4.22, 4.7, 10.9], [4.22, 2.1, 12.09], [5.39, 4.25, 13.35], [3.04, 4.24, 13.35], [2.01, 4.31, 15.51], [4.22, 0.75, 16.38], [4.22, 3.59, 17.41], [2.12, 0.03, 18.34], [2.11, 2.84, 19.39], [2.11, 5.67, 20.33], [4.22, 2.13, 21.51], [4.22, 4.91, 22.26], [6.33, 11.21, 2.17], [6.32, 8.43, 2.92], [4.22, 11.93, 4.14], [4.22, 9.1, 5.06], [4.22, 6.29, 6.07], [6.31, 9.77, 7.05], [6.32, 6.95, 8.0], [4.22, 10.47, 9.23], [4.22, 7.65, 10.06], [6.22, 11.08, 10.89], [6.27, 8.4, 12.17], [6.41, 11.14, 13.42], [4.22, 7.77, 14.39], [4.22, 10.58, 15.24], [6.34, 7.06, 16.39], [6.33, 9.88, 17.34], [4.22, 6.4, 18.34], [4.22, 9.18, 19.36], [4.22, 11.98, 20.29], [6.33, 8.46, 21.51], [6.33, 11.24, 22.25], [-4.15, 7.96, 14.33]]}, "notes_on_the_results": {"doubts": ["For the Ru interstitial, at the boundary: its highest hop along [11-4] moves 3 atoms at once, by 7.3 Å in all, in a cell only 8.9 Å wide, so its barrier may depend on that width."]}, "run_times": ["search for forms and paths on the learned potential PET-MAD (145 atoms): 3,736 s on 16 vCPUs (AMD EPYC).", "r²SCAN relaxations of forms, paths and saddles in the DFT code, 13 runs (129 to 145 atoms): 261 to 3,264 s each on 8 vCPUs (AMD EPYC, Intel Xeon).", "search for forms and paths on the learned potential PET-MAD, 7 runs (129 to 145 atoms): 3 to 758 s each on 8 vCPUs (AMD EPYC, Intel Xeon).", "r²SCAN single point, with a search for lower electronic states, in the DFT code, 11 runs (145 atoms): 454 to 4,092 s each on 16 vCPUs (AMD EPYC, Intel Xeon).", "PBEsol stresses of the perfect crystal, for its lattice, in the DFT code (2 atoms): 5 s on 16 vCPUs (AMD EPYC).", "PBEsol single point, with a search for lower electronic states, in the DFT code, 4 runs (145 atoms): 239 to 857 s each on 16 vCPUs (Intel Xeon, Intel Xeon Platinum 8488C).", "RPBE stresses of the perfect crystal, for its lattice, in the DFT code (2 atoms): 5 s on 16 vCPUs (AMD EPYC).", "RPBE single point, with a search for lower electronic states, in the DFT code, 4 runs (145 atoms): 257 to 395 s each on 16 vCPUs (AMD EPYC, Intel Xeon, Intel Xeon 6975P-C).", "r²SCAN single point, with a search for lower electronic states, in the DFT code, 4 runs (128 to 144 atoms): 28 to 35 s each on one H200.", "PBEsol single point, with a search for lower electronic states, in the DFT code, 4 runs (128 to 144 atoms): 17 to 22 s each on one H200.", "RPBE single point, with a search for lower electronic states, in the DFT code, 4 runs (128 to 144 atoms): 17 to 19 s each on one H200."]}